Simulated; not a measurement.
{"property": "segregation of a dopant, solute or vacancy to a planar fault", "host": "AlAs", "host_structure": "zinc-blende", "fault": "intrinsic stacking fault on (1 1 1)", "guest": "Mn on a site of Al, at a charge of −1", "series": ["Guests on sites of Al at the intrinsic stacking fault on (1 1 1) in zinc-blende AlAs"], "definition": "A segregation energy is that of the cell with the guest at a site, less that with it at the reference, 12.7 Å from the fault's middle. A negative one means that the fault binds the guest. The cell has a uniform background of opposite charge, and no free carriers. The record is for this charge alone, which needn't be the stable one. The fault is polar: in r²SCAN an electron's potential energy steps by +0.049 eV across it, as the height rises towards the cation face. So a negative guest lies 0.049 eV higher anywhere above the fault, until free carriers screen the step. Its energies are shifted to count from the crystal on the other side, with the repeated cell's own field taken out. Every method takes r²SCAN's step, so they agree more than they otherwise would.", "method": "r²SCAN, with plane waves and PAW, in a fixed periodic cell of 192 sites, in which the faults lie 26 Å apart and the guest 13.9 Å from its images. The learned potential PET-MAD, which knows no charge, relaxed 20 starts, with the guest or its neighbours pushed off each site. r²SCAN relaxed every atom, from each ideal site, shaken and without symmetry. The plane waves faded out smoothly about a cutoff of 480 eV, with Gaussian smearing of 0.01 eV, and energies are taken to zero width. The k-mesh was 2×2×1, shifted off Γ. The DFT code's search for lower electronic states ran on each final structure, and included magnetic ones. HSE06 and PBEsol repeated the main sites as single points on r²SCAN's structures, at 360 and 360 eV. The structures were scaled by 0.999 for PBEsol, which brings the pure host to that functional's own volume. There is no spin–orbit coupling, and no vibration or temperature. Neighbours are listed out to 3.00 Å, or to 1.22 times the nearest one's distance if that is more.", "known_errors": "No segregation energy has been checked against a measurement. Wider or longer cells moved ten guests' energies by 0.003 eV (3%) on average, and at most by 0.019. A search with about three times the starts, and harder shakes, changed one of 32 cases drawn at random by over 0.01 eV: an interstitial H, by 0.08. None of those guests had a lone pair.", "segregation_energy_on_the_site_nearest_the_fault's_middle_eV": {"r2SCAN": 0.01, "HSE06": 0.002, "PBEsol": 0.024}, "agreement": "A method is within 0.01 of zero, so the sign is unsure. They span 0.022, or 183% of their mean size.", "lowest_site_near_the_fault": {"height_ang": -2.88, "segregation_energy_eV": {"r2SCAN": -0.012, "HSE06": -0.017, "PBEsol": -0.007}}, "sites": [{"height_ang": 0.41, "segregation_energy_eV": {"r2SCAN": 0.01, "HSE06": 0.002, "PBEsol": 0.024}, "r2SCAN": {"without_the_guest": {"stacking": "hexagonal", "neighbours_ang": "3 As at 2.461, 1 As at 2.467", "bader_charge_e": 2.11}, "neighbours_ang": "4 As at 2.516", "move_off_the_site_ang": 0.0, "bader_charge_e": 0.97, "moment_muB": 4.41, "gap_on_a_mesh_that_misses_the_band_edges_eV": 1.6}}, {"height_ang": -2.88, "segregation_energy_eV": {"r2SCAN": -0.012, "HSE06": -0.017, "PBEsol": -0.007}, "r2SCAN": {"without_the_guest": {"stacking": "hexagonal", "neighbours_ang": "3 As at 2.461, 1 As at 2.467", "bader_charge_e": 2.11}, "neighbours_ang": "4 As at 2.512", "move_off_the_site_ang": 0.0, "bader_charge_e": 0.97, "moment_muB": 4.4, "gap_on_a_mesh_that_misses_the_band_edges_eV": 1.63}}, {"height_ang": 3.7, "segregation_energy_eV": {"r2SCAN": 0.046}, "r2SCAN": {"without_the_guest": {"stacking": "cubic", "neighbours_ang": "4 As at 2.459", "bader_charge_e": 2.11}, "neighbours_ang": "4 As at 2.513", "move_off_the_site_ang": 0.0, "bader_charge_e": 0.97, "moment_muB": 4.41, "gap_on_a_mesh_that_misses_the_band_edges_eV": 1.6}}, {"height_ang": 10.25, "segregation_energy_eV": {"r2SCAN": 0.049}, "r2SCAN": {"without_the_guest": {"stacking": "cubic", "neighbours_ang": "4 As at 2.459", "bader_charge_e": 2.11}, "neighbours_ang": "4 As at 2.509", "move_off_the_site_ang": 0.0, "bader_charge_e": 0.96, "moment_muB": 4.4, "gap_on_a_mesh_that_misses_the_band_edges_eV": 1.66}}, {"height_ang": -12.72, "role": "the reference", "stands_at_eV": 0.0, "r2SCAN": {"without_the_guest": {"stacking": "cubic", "neighbours_ang": "4 As at 2.459", "bader_charge_e": 2.11}, "neighbours_ang": "4 As at 2.509", "move_off_the_site_ang": 0.0, "bader_charge_e": 0.96, "moment_muB": 4.4, "gap_on_a_mesh_that_misses_the_band_edges_eV": 1.69}}], "clean_fault_r2SCAN": {"energy_mJ_per_m2": 27.0, "expansion_along_the_normal_ang": 0.024, "volume_for_each_site_ang3": 22.91}, "perfect_crystal_r2SCAN": {"space_group": "F-43m (216)", "unstrained_cell_to_which_the_indices_refer": {"a_ang": 5.679, "b_ang": 5.679, "c_ang": 5.679, "alpha": 90.0, "beta": 90.0, "gamma": 90.0}, "bulk_modulus_at_fixed_shape_and_sites_GPa": 76, "unstrained_gap_eV": 1.81}, "structures_r2SCAN": {"about": "The atoms are those nearest the guest, in Å from it, with z along the fault's normal.", "cell_ang": [[12.047, -6.955, 0.0], [0.0, 13.91, 0.0], [0.0, 0.0, 26.253]], "at_a_height_of_0.41_ang": ["Mn 0.000 0.000 0.000", "As -2.052 -1.184 -0.849", "As 0.000 0.000 2.516", "As 0.000 2.369 -0.849", "As 2.051 -1.184 -0.849", "Al -1.990 -1.148 3.291", "Al 1.985 3.487 -0.023", "Al 4.012 -0.024 -0.023", "Al 1.990 -1.148 3.291", "Al -2.028 -3.463 -0.023", "Al 2.027 -3.463 -0.023", "Al -4.013 -0.024 -0.023", "Al -1.986 3.487 -0.023", "Al 0.000 2.298 3.291", "Al -2.021 -1.167 -3.278", "Al 0.000 2.334 -3.278", "Al 2.021 -1.167 -3.279", "As 0.000 0.000 -4.103"], "at_the_reference": ["Mn 0.000 0.000 0.000", "As 2.047 1.182 -0.838", "As -0.001 -2.364 -0.838", "As -2.047 1.182 -0.838", "As 0.000 0.000 2.512", "Al 1.989 -1.148 3.285", "Al 0.000 2.297 3.285", "Al -1.989 -1.149 3.285", "Al 2.026 3.463 -0.020", "Al 4.011 0.023 -0.020", "Al -1.986 -3.486 -0.020", "Al 1.985 -3.486 -0.020", "Al -4.012 0.023 -0.020", "Al -2.027 3.462 -0.020", "Al 2.025 1.169 -3.262", "Al 0.000 -2.339 -3.261", "Al -2.026 1.169 -3.262"]}, "run_times": ["r²SCAN relaxation of the perfect crystal, in the DFT code (2 atoms): 7 s on 8 vCPUs (AMD EPYC).", "r²SCAN relaxation of a fault, with single points of it and of the perfect crystal, in the DFT code, 2 runs (16 to 28 atoms): 43 to 103 s each on 16 vCPUs (AMD EPYC).", "a search of a guest's sites and forms on the learned potential PET-MAD (192 atoms): 100 s on 16 vCPUs (AMD EPYC).", "r²SCAN runs of the wide cell without a guest, in the DFT code, 2 runs (192 atoms): 50 to 117 s each on 16 vCPUs (AMD EPYC, AMD EPYC 9755).", "r²SCAN relaxation and single point of a guest at one site, in the DFT code, 5 runs (192 atoms): 1,321 to 1,701 s each on 16 vCPUs (AMD EPYC, AMD EPYC 9755, Intel Xeon).", "HSE06 single points on r²SCAN's structures, in the DFT code (192 atoms): 110 s on one H100.", "PBEsol search for the perfect crystal's volume, in the DFT code (2 atoms): 4 s on 8 vCPUs (AMD EPYC).", "PBEsol single points on r²SCAN's structures, in the DFT code, 3 runs (192 atoms): 154 to 583 s each on 16 vCPUs (Intel Xeon)."]}